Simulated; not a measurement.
{"property": "local vibrational modes of a defect", "host": "4H-SiC", "formula": "SiC", "defect": "an interstitial C paired with an interstitial C", "symbol": "C_i–C_i", "charge": "+2", "space_group_of_the_host": "P6_3mc", "series": ["Local modes of an interstitial C paired with another defect, in 4H-SiC", "Local modes of C_i–C_i in 4H-SiC, by charge", "Local modes of C_i–C_i(+2) across hosts"], "method": "Every value is calculated by DFT, and not measured, in the plane-wave PAW program VASP 6.6.1, and is in the meta-GGA r²SCAN unless it's under another method's name. The cell has 96 sites, on the lattice of r²SCAN in our DFT code, with one mean-value k-point, a cutoff of 500 eV and the PAW files C_GW_new and Si. Its charge has a uniform background, and its forces no correction for that. Each run began with a rough one in PBEsol, from neutral atoms, whose mismatch in charge can set off a BRMIX warning there. The form and spin that it starts from were the lowest at this charge in HSE06, in a search of many sites, shapes and spins in our DFT code, on an earlier build, in which this charge is stable for some Fermi levels. That leaves out states whose carrier spreads into the host's bands. Such a search misses a lower form in about 4% of cases. r²SCAN relaxed that start, and moved each light atom (C#2 and C#1) by ±0.02 Å along three axes. The other force constants began as the perfect supercell's in r²SCAN, with guessed springs for new bonds. Those that a local mode needs were then calculated, by further moves along it, until at least 95% of it lay along calculated moves. That analysis is by our own code. To compare methods, the screened hybrid HSE06 and the GGAs PBEsol and RPBE were each set to relax the defect in that cell, and to move it there along the highest of those modes, up to three (only the highest of a degenerate set), allowing for a small change in their shape. All keep that one lattice. Each method's own would change its values. There is no dispersion term, spin–orbit coupling, temperature or zero-point expansion of the lattice.", "lab_check": "For modes of heavier atoms, r²SCAN passed a check against 45 measured lines in semiconductors, with none in an oxide. It found no mode for one. Its harmonic values of the rest were 2.0% off on average and 9% at worst, and its changes between defects in one host were 8% off, with the right sign in 269 of the 270 that were over 3%. HSE06 was about 2% off, and PBEsol and RPBE 3 to 4% too low. Over both H and heavier atoms, 45 isotope shifts were 4.6% off. Most of the measured lines were read in abstracts, reviews and tables, and no mode in a gap of the host's bands was among them.", "known_error": "In 95 defects in oxides, nitrides and other crystals with wide gaps, a cell of about twice this size changed local modes by 0.5% on average and 2.6% at most, but for one that relaxed otherwise. A 2×2×2 k-mesh changed those of about 120 defects by 0.2% on average and 3% at most. Harder PAW files at 950 eV changed 115 defects' modes by 0.5% on average and 7% at most. Moving every atom changed three defects' by at most 0.2%. A mode near a band's edge can count as local in one cell and not in another, and one can be missed if it's weakly localised, above all in a gap, or if it lies mostly on a displaced neighbour. Under 1,000 cm⁻¹ HSE06's values, which come from its forces, are now and then rough. ", "definitions": "A local mode here lies outside the perfect crystal's phonon bands (over 1% above their top, or in a gap and 2.5% clear of them), and has at least 30% of its kinetic energy on the light atoms and their neighbours. The defect's other atoms may have modes of their own, which are given apart, and only where they were calculated and lie over 2% above the bands. The point group is that of the atoms within about 3 Å of the defect, to 0.05 Å. Modes that it makes degenerate are given as one, at their mean, since the cell's shape and its k-points can split them, and can lower the point group too. Wavenumbers are harmonic unless they're called anharmonic, and are for each element's commonest isotope. Whether a mode shows in infrared absorption or Raman scattering isn't calculated. A light atom's force constants and own wavenumbers are with every other atom held, along its three principal axes, and aren't lines of a spectrum. Its quartiles are those of the wavenumbers among which its kinetic energy along that axis is shared once all atoms move. Inside the host's bands these are rough, since they rest mostly on the perfect crystal's force constants, and are no sharp lines. A small v is a vacancy.", "structure_in_r²SCAN": {"shape": "One C lies 0.91 Å from a 4-fold site of C, with 2 C at 1.29 to 1.41 Å and 2 Si at 1.89 to 1.97 Å. One C lies between the sites, with 2 C at 1.29 to 1.36 Å and 1 Si at 1.83 Å. Those two atoms are 1.29 Å apart. Of the host's other atoms, these have drawn apart: Si–C from 1.88 to 2.81 Å and C–Si from 1.89 to 2.99 Å.", "point_group": "Cs", "atoms_Å": {"C#1": "0.000 0.000 0.000", "C#2": "-0.315 -0.199 1.238", "C#3": "0.933 0.526 -0.831", "C#4": "-1.439 -0.841 1.790", "Si#5": "-1.573 -0.921 -0.097", "Si#6": "0.920 0.517 2.474"}, "largest_force_left_eV/Å": 0.008}, "electrons_in_r²SCAN": {"net_spin_μB": 0, "least_gap_within_one_spin_at_the_k_point_eV": 1.09, "energies_of_other_net_spins_above_it_unrelaxed_eV": {"2 μB": 1.06}}, "top_of_the_host's_phonon_bands_in_r²SCAN": "956 cm⁻¹, from the force constants of a perfect cell of 160 sites. Those lack the long-range field of the longest longitudinal optical waves, which may lie higher, or in a gap. Without that field a gap among the optical bands can also close, and a mode in it then isn't listed.", "local_modes": [{"r²SCAN_wavenumber_cm⁻¹": 1834, "degeneracy": 1, "lies": "92% above the host's phonon bands", "motion": "It's shared by C#1 and C#2.", "shares_of_its_kinetic_energy": {"C#1": 0.61, "C#2": 0.28, "C#3": 0.09}, "moves_for_a_longest_of_1": {"C#1": "0.50 0.29 -0.81", "C#2": "-0.27 -0.16 0.60", "C#3": "-0.26 -0.14 0.25", "C#4": "0.09 0.05 -0.02"}, "changes_of_bonds_with_those_moves": {"C#1–C#2": 1.61, "C#2–C#4": -0.63, "C#2–Si#6": -0.14, "C#2–Si#5": 0.2, "C#1–C#3": -1.35, "C#1–Si#5": 0.57}, "direction_of_C#1's_move": "36° from the c axis", "isotopes_in_r²SCAN": [{"change": "¹³C in place of ¹²C at C#2 and C#1", "wavenumber_cm⁻¹": 1770, "shift_cm⁻¹": -64.4}, {"change": "¹³C in place of ¹²C at C#3", "wavenumber_cm⁻¹": 1828, "shift_cm⁻¹": -6.3}], "by_method_cm⁻¹": {"r²SCAN": 1834, "HSE06": 1902, "PBEsol": 1800, "RPBE": 1788}, "methods'_range_as_%_of_their_mean": 6.2}, {"r²SCAN_wavenumber_cm⁻¹": 1386, "degeneracy": 1, "lies": "45% above the host's phonon bands", "shares_of_its_kinetic_energy": {"C#2": 0.38, "C#4": 0.3, "C#3": 0.22, "C#1": 0.09}, "moves_for_a_longest_of_1": {"C#1": "0.40 0.22 -0.17", "C#2": "0.67 0.39 -0.63", "C#3": "-0.44 -0.25 0.57", "C#4": "-0.62 -0.35 0.51", "Si#5": "0.00 0.00 -0.06"}, "changes_of_bonds_with_those_moves": {"C#1–C#2": -0.53, "C#2–C#4": 1.82, "C#2–Si#6": -0.17, "C#2–Si#5": 0.19, "C#1–C#3": -1.22, "C#1–Si#5": 0.46}, "direction_of_C#2's_move": "51° from the c axis", "isotopes_in_r²SCAN": [{"change": "¹³C in place of ¹²C at C#2 and C#1", "wavenumber_cm⁻¹": 1361, "shift_cm⁻¹": -25.3}], "by_method_cm⁻¹": {"r²SCAN": 1386, "HSE06": 1413, "PBEsol": 1375, "RPBE": 1365}, "methods'_range_as_%_of_their_mean": 3.5}, {"r²SCAN_wavenumber_cm⁻¹": 1115, "degeneracy": 1, "lies": "17% above the host's phonon bands", "shares_of_its_kinetic_energy": {"C#4": 0.31, "C#3": 0.3, "C#2": 0.25, "C#1": 0.09}, "moves_for_a_longest_of_1": {"C#1": "-0.27 -0.14 -0.43", "C#2": "0.44 0.24 0.75", "C#3": "0.60 0.34 -0.70", "C#4": "-0.69 -0.39 0.61", "Si#5": "-0.04 -0.02 -0.10"}, "changes_of_bonds_with_those_moves": {"C#1–C#2": 0.9, "C#2–C#4": 1.13, "C#2–Si#6": -0.91, "C#2–Si#5": 0.98, "C#1–C#3": 0.95, "C#1–Si#5": -0.27}, "direction_of_C#2's_move": "34° from the c axis", "isotopes_in_r²SCAN": [{"change": "¹³C in place of ¹²C at C#2 and C#1", "wavenumber_cm⁻¹": 1101, "shift_cm⁻¹": -14.3}], "by_method_cm⁻¹": {"r²SCAN": 1115, "HSE06": 1126, "PBEsol": 1099, "RPBE": 1099}, "methods'_range_as_%_of_their_mean": 2.4}, {"r²SCAN_wavenumber_cm⁻¹": 696, "degeneracy": 1, "lies": "in the gap between the host's phonon bands, from 627 to 740 cm⁻¹", "shares_of_its_kinetic_energy": {"C#3": 0.38, "Si#5": 0.12, "C#1": 0.11, "C#4": 0.08}, "moves_for_a_longest_of_1": {"C#1": "0.35 0.21 0.36", "C#2": "0.06 0.04 0.20", "C#3": "0.66 0.46 0.60", "C#4": "0.26 0.14 0.35", "Si#5": "-0.28 -0.16 -0.17", "Si#6": "-0.09 -0.05 -0.05"}, "changes_of_bonds_with_those_moves": {"C#2–C#4": -0.15, "C#2–Si#6": -0.3, "C#2–Si#5": 0.53, "C#1–C#3": 0.16, "C#1–Si#5": 0.76}, "isotopes_in_r²SCAN": [{"change": "¹³C in place of ¹²C at C#2 and C#1", "wavenumber_cm⁻¹": 692, "shift_cm⁻¹": -4.1}, {"change": "¹³C in place of ¹²C at C#3", "wavenumber_cm⁻¹": 684, "shift_cm⁻¹": -12.0}]}], "light_atoms_in_r²SCAN": [{"atom": "C#2", "neighbours_Å": {"C#1": 1.293, "C#4": 1.407, "Si#6": 1.889, "Si#5": 1.971}, "principal_axes": [{"axis": "-0.49 -0.29 0.82", "force_constant_eV/Å²": 75.7, "own_wavenumber_cm⁻¹": 1310, "quartiles_cm⁻¹": [490, 1390, 1830]}, {"axis": "-0.72 -0.40 -0.57", "force_constant_eV/Å²": 33.4, "own_wavenumber_cm⁻¹": 871, "quartiles_cm⁻¹": [750, 840, 1120]}, {"axis": "-0.49 0.87 0.01", "force_constant_eV/Å²": 6.5, "own_wavenumber_cm⁻¹": 384, "quartiles_cm⁻¹": [220, 390, 460]}]}, {"atom": "C#1", "neighbours_Å": {"C#2": 1.293, "C#3": 1.356, "Si#5": 1.826}, "principal_axes": [{"axis": "-0.54 -0.31 0.79", "force_constant_eV/Å²": 100.8, "own_wavenumber_cm⁻¹": 1511, "quartiles_cm⁻¹": [640, 1830, 1830]}, {"axis": "-0.68 -0.39 -0.62", "force_constant_eV/Å²": 23.5, "own_wavenumber_cm⁻¹": 729, "quartiles_cm⁻¹": [520, 710, 810]}, {"axis": "-0.50 0.87 0.01", "force_constant_eV/Å²": 6.21, "own_wavenumber_cm⁻¹": 375, "quartiles_cm⁻¹": [220, 380, 450]}]}], "bonds_by_method_Å": {"C#1–C#2": {"r²SCAN": 1.293, "HSE06": 1.28, "PBEsol": 1.304, "RPBE": 1.306}}, "host_crystal": {"primitive_cell_Å": ["3.0779 0.0000 0.0000", "-1.5390 2.6655 0.0000", "0.0000 0.0000 10.0772"], "supercell_matrices": {"96 sites": [[4, 2, 0], [-2, 2, 0], [1, 2, 1]]}}, "run_times": ["r²SCAN relaxation, force constants and local modes, in VASP, in the small cell (98 atoms): 3,287 s on 16 vCPUs (AMD EPYC).", "HSE06 relaxation and displacements, in VASP, in the small cell (98 atoms): 1,320 s on 32 vCPUs (Intel Xeon).", "PBEsol relaxation and displacements, in VASP, in the small cell (98 atoms): 464 s on 16 vCPUs (AMD EPYC).", "RPBE relaxation and displacements, in VASP, in the small cell (98 atoms): 448 s on 16 vCPUs (AMD EPYC).", "r²SCAN single point at another spin, in VASP, in the small cell (98 atoms): 134 s on 16 vCPUs (AMD EPYC)."]}